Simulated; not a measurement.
{"formula": "RbAlH2", "space_group": "Pnma", "property": "effective masses", "method": {"name": "r²SCAN without spin–orbit coupling or phonons, as the bare bands' conductivity masses, averaged over each edge's carriers at 300 K", "program": "The DFT code and BoltzTraP2 26.3.1", "known_error": "In our tests against HSE06 with spin–orbit coupling, r²SCAN's mean masses were 8% off for the electrons of 12 semiconductors and 13% off for the holes of nine, which were mostly too light."}, "notes": ["A carrier's mass is the harmonic mean over directions.", "The distance to the next band is the least at one k-point, among the states within 0.1 eV of the edge.", "The remaining notes are on the crystal's structure and ground state.", "The gap in r²SCAN is typically 20 to 30% too narrow, by our tests."], "values": {"electron_mass_mₑ": 0.28, "electron_masses_by_direction_mₑ": {"along b": 0.11, "along c": 0.95, "along a": 1.5}, "electron_density_of_states_mass_mₑ": 0.55, "effective_density_of_conduction_states_at_300_K_per_cm3": 1e+19, "conduction_bottom_at": "Γ", "distance_to_the_next_conduction_band_eV": 0.38, "hole_mass_mₑ": 0.34, "hole_masses_by_direction_mₑ": {"along b": 0.12, "along c": 6.1, "along a": 7.3}, "hole_density_of_states_mass_mₑ": 1.4, "effective_density_of_valence_states_at_300_K_per_cm3": 4.2e+19, "valence_top_at": "Γ", "distance_to_the_next_valence_band_eV": 0.0}, "structure": {"cell": {"a": 7.493, "b": 4.672, "c": 9.609}, "sites": [["Rb", "4c", 0.1155, 0.25, 0.1718], ["Al", "4c", 0.0681, 0.25, 0.5378], ["H", "4c", 0.1034, 0.25, 0.7101], ["H", "4c", 0.2834, 0.25, 0.4863]], "relaxed_in": "r²SCAN", "starting_structure": "a guess, made by putting other elements into another crystal's structure, and relaxing or resizing it with learned potentials"}, "ground_state": {"method": "r²SCAN", "program": "dft", "energy_above_hull_meV_per_atom": 3, "magnetic_order": "none"}, "run_times": {"this_property": ["r²SCAN single point with band energies, 6 runs (16 atoms, 45 k-points): from 5 s (bands at 320 k-points) to 19 s (bands at 255 k-points) on 16 vCPUs, summing to 70 s.", "BoltzTraP2, band interpolation and Boltzmann transport (16 atoms, 4 bands, 693 irreducible k-points): 14 s on 4 vCPUs (Intel Xeon).", "Together these used 20 vCPU-minutes."]}}